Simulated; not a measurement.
{"formula": "Y3Ga5", "space_group": "Cmcm", "property": "plasma frequency and Fermi velocity", "method": {"name": "r²SCAN", "program": "The DFT code and BoltzTraP2 26.3.1", "known_error": "In our tests on 28 metals, its plasma frequencies missed the measured ones by 13% in the median and were mostly too high, most of all in the magnets Fe and FeSn, at 1.7 and 2.6 times the measured."}, "notes": ["BoltzTraP2 interpolated the bands from 798 irreducible k-points. The sums over the Fermi surface are at 300 K, without spin–orbit coupling. The plasma frequency is Drude's, unscreened. All electrons are taken to have one mean free path λ, which isn't calculated. Correlations that make electrons heavier are left out."], "caution": "The crystal's structure or ground state is in some doubt; see the notes after the results.", "values": {"plasma_frequency_eV": 3.11, "rms_fermi_velocity_1e5_m_per_s": 3.95, "resistivity_times_mean_free_path_1e-16_ohm_m2": 21.9, "lowest_plasma_frequency_eV": 2.47, "highest_plasma_frequency_eV": 3.48, "resistivity_times_mean_free_path_along_best_axis_1e-16_ohm_m2": 18.9, "resistivity_times_mean_free_path_along_worst_axis_1e-16_ohm_m2": 31.6}, "structure": {"cell": {"a": 9.311, "b": 7.571, "c": 9.581}, "sites": [["Y", "4c", 0, 0.1506, 0.25], ["Y", "8e", 0.2987, 0, 0], ["Ga", "4c", 0, 0.5342, 0.25], ["Ga", "8f", 0, 0.1851, 0.5574], ["Ga", "8g", 0.2011, 0.7939, 0.25]], "relaxed_in": "r²SCAN", "starting_structure": "a guess, made by putting other elements into another crystal's structure, and relaxing or resizing it with learned potentials"}, "ground_state": {"method": "r²SCAN", "program": "dft", "energy_above_hull_meV_per_atom": 39, "magnetic_order": "none"}, "notes_on_the_results": {"notes": ["The plasma frequency is 3.48 eV along c, 3.27 along a and 2.47 along b, with a root mean square of 3.11. On their own k-mesh, these sums have 0.50 states per eV and atom at the Fermi level.", "The resistivity times λ is 18.9 × 10⁻¹⁶ Ω m² along c, 19.1 along a and 31.6 along b, with a harmonic mean of 21.9.", "The remaining notes are on the crystal's structure and ground state.", "Another structure of this formula, one built by analogy with a form of Tb₃Ga₅, in space group Pnma, lies 9 meV per atom below the crystal."]}, "run_times": {"this_property": ["r²SCAN single point with band energies, 7 runs (16 atoms, 144 k-points): from 9 s (bands at 50 k-points) to 72 s (bands at 798 k-points) on 16 vCPUs (AMD EPYC), summing to 4.0 min.", "BoltzTraP2, band interpolation and Boltzmann transport, 4 runs (16 atoms): from 3 s (8 bands, 50 irreducible k-points) to 7 s (9 bands, 798 irreducible k-points) on 4 vCPUs (Intel Xeon), summing to 19 s.", "Together these used 64 vCPU-minutes."]}}